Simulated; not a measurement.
{"material": "Ibam SiSe₂(010) on F-43m InP(100)", "family": "junctions of semiconductors and insulators", "design": {"substrate": "InP", "film": "SiSe2", "fit": 1}, "method": "One abrupt interface between two stoichiometric slabs in vacuum, at 0 K, with the film strained to the substrate. Indices are on the axes of each space group's standard setting. Each crystal was relaxed beforehand in r²SCAN+rVV10 in VASP. The learned potential PET-MAD ranked its faces and endings, and with D3 chose the arrangement, and but for magnetic metals and some other magnets set the film's thinning and inner displacements and each slab's far face, which DFT holds as they are. r²SCAN+rVV10 in our DFT code (PAW, 480 eV, dipole correction) relaxed up to 6 Å on each side of the interface, and the same atoms of each slab alone, for up to three pairs of endings. The values are those of the pair with the highest work of separation less the cost of its two cuts, which is the potential's less what the bare slabs gain in DFT. Band edges are those of the unstrained bulk crystals in HSE06, plus any spin–orbit shift from r²SCAN in VASP, lined up by the atoms' potentials in each slab's middle, and followed to the interface along any field there.", "check_against_measurements": {"summary": "The valence offsets were compared with published measurements on 103 pairs, whatever face was measured, and the conduction offsets on 40, many of them derived from measured gaps. They were 0.91 and 0.93 eV off (root mean square). Half of the valence offsets were within 0.38 eV, but 19 missed by over 1 eV, and the worst by 3.9 eV. Sorted afterwards, those with a face that is said to be made neutral by a partly filled plane, or with a warning of a field, did no better than predicting no change, and those with a gap of over 6 eV were about 1.2 eV off. The work and the dipole are unchecked. About a fifth of the library was added after this comparison: most of its magnets, ordered alloys and semimetals, every crystal of over 24 atoms, and those with Pr, Nd or a noble gas.", "properties": {"valence offset": {"bar": "missed, with a mean error in a change of 0.92 eV, against a bar of 0.35 and 1.76 for predicting no change", "least_change_taken_as_resolved": "0.95 eV"}, "conduction offset": {"bar": "missed, with a mean error in a change of 0.70 eV, against a bar of 0.35 and 1.42 for predicting no change", "least_change_taken_as_resolved": "0.95 eV"}}}, "known_limit": "Our DFT code often warns that a k-mesh, which is shifted off Γ, lacks the crystal's symmetry. For 107 bulk crystals with that warning, the HSE06 gaps were within 0.1 eV of VASP's. Its effect on the slabs is untested.", "warnings": ["Nothing tests how far the two crystals would react in time, or whether this interface could be grown. Other faces, endings or oxygen contents can give very different values."], "caution": "Some of these results are doubtful; see the notes after them.", "substrate": {"formula": "InP", "space_group": "F-43m", "lattice_lengths_A": [5.886, 5.886, 5.886], "face": "(100)", "cells_in_the_ending": 2, "outer_planes_before_relaxing": "In, P₂ at 1.5 Å, In₂ at 2.9 Å", "on_the_relaxed_bare_face": "each element's outermost atom lies at a depth of 0.0 Å for In and 0.3 Å for P", "hse06_gap_eV": 1.38, "r2scan_rvv10_gap_without_spin_orbit_coupling_eV": 1.06, "spin_orbit_coupling_included": true, "bare_ionisation_energy_eV": 5.14, "bare_electron_affinity_eV": 3.76}, "film": {"formula": "SiSe2", "space_group": "Ibam", "lattice_lengths_A": [6.008, 9.642, 5.851], "face": "(010)", "cells_in_the_ending": 1, "outer_planes_before_relaxing": "Se₂, Si₂ at 1.2 Å, Se₂ at 2.4 Å", "on_the_relaxed_bare_face": "each element's outermost atom lies at a depth of 0.0 Å for Se and 1.2 Å for Si", "note": "The lattice lengths are the unstrained crystal's, and the bare levels the strained film's.", "hse06_gap_eV": 2.66, "r2scan_rvv10_gap_without_spin_orbit_coupling_eV": 2.04, "spin_orbit_coupling_included": true, "bare_ionisation_energy_eV": 6.23, "bare_electron_affinity_eV": 3.57}, "fit": "1 cell of SiSe₂(010) on 2 of InP(100), with [100] along [001], in 34.6 Å² and 56 atoms; the film is strained by +0.6% and −2.0% in the plane and +1.8% along its normal", "values": {"valence_offset_eV": -1.86, "conduction_offset_eV": -0.58, "work_of_separation_J_per_m2": 0.37, "shortest_distance_across_A": 3.15, "interface_dipole_eV": -0.77, "alignment": "staggered (type II), with the lower conduction edge in SiSe₂ and the higher valence edge in InP"}, "standard_errors": {}, "definitions": {"valence_offset_eV": "The film's valence edge less the substrate's.", "conduction_offset_eV": "The film's conduction edge less the substrate's.", "work_of_separation_J_per_m2": "The energy to part the interface into two relaxed slabs, with the film still strained.", "shortest_distance_across_A": "The shortest distance between an atom of the substrate and one of the film.", "interface_dipole_eV": "How far joining raises the film's levels against the substrate's, from where a common vacuum level puts them."}, "search": ["the learned potential PET-MAD, with D3's dispersion, relaxed 32 placings of 2 pairs of endings, and has a work of separation of 0.43 J/m² for this one", "InP(100) is made neutral by a partly filled outer plane, and ends, before relaxing and in 2 cells of its face, in In, P₂ at 1.5 Å, In₂ at 2.9 Å", "SiSe₂ ends, before relaxing and in one cell of its face, in Se₂, Si₂ at 1.2 Å, Se₂ at 2.4 Å"], "other_endings": ["in the same DFT with InP ending in P, In₂ at 1.5 Å, P₂ at 2.9 Å, which ranks 0.06 J/m² behind: valence offset −0.99 eV, conduction offset +0.28 eV, dipole −1.34 eV and work of separation 0.65 J/m², with a bare ionisation energy of 6.57 eV for InP and Si–P nearest across (its joined cell's furthest atom, of In, moved 0.86 Å; less sure, for states deep in a bare slab's gap and the start of a reaction or of mixing)"], "bonding": "shortest distance across 3.15 Å (Se–In, the film's atom first); contacts within 1.17 times their covalent radii and 0.7 Å of both atoms' shortest: none", "structure": {"cell_A": [[4.162, 4.162, 0.0], [-4.162, 4.162, 0.0], [0.0, 0.0, 56.0]], "symbols": "In P P In In P P In In P P In In P P In In P P In In P P In In P P In In P P In Se Se Si Si Se Se Se Se Si Si Se Se Se Se Si Si Se Se Se Se Si Si Se Se", "substrate_atoms": 32, "positions_from_the_learned_potential_A": [[-0.0, 0.0, 7.57], [0.0, 5.95, 7.77], [0.0, 2.39, 7.78], [-2.08, 6.24, 9.33], [2.08, 6.24, 9.33], [-2.09, 4.16, 10.82], [2.09, 4.16, 10.82], [-0.0, 0.0, 12.28], [0.0, 4.16, 12.28], [-0.0, 6.24, 13.75], [0.0, 2.08, 13.75], [2.08, 2.08, 15.22], [-2.08, 2.08, 15.22], [-2.08, 4.16, 16.69], [2.08, 4.16, 16.69], [-0.0, 0.0, 18.17], [0.0, 4.16, 18.17], [-0.0, 6.24, 19.64], [0.0, 2.08, 19.64], [2.08, 2.08, 21.11], [-2.08, 2.08, 21.11], [-2.08, 4.16, 22.58], [2.08, 4.16, 22.58], [-0.0, 0.0, 24.05], [0.0, 4.16, 24.05], [-0.0, 6.23, 25.51], [0.01, 2.09, 25.5], [-2.08, 6.24, 27.0], [2.08, 6.24, 26.98], [-2.38, 4.14, 28.51], [2.38, 4.18, 28.51], [0.0, 4.16, 28.9], [-2.21, 3.96, 48.43], [2.27, 4.28, 48.43], [0.03, 8.28, 47.21], [2.11, 6.2, 47.21], [0.19, 6.36, 45.99], [-0.11, 1.89, 46.0], [1.96, 3.99, 43.47], [-1.89, 4.27, 43.46], [0.04, 4.13, 42.25], [-2.04, 6.21, 42.26], [0.19, 2.19, 41.05], [-0.11, 6.07, 41.05], [-2.2, 3.99, 38.56], [2.27, 4.27, 38.55], [-4.13, 4.13, 37.34], [-2.04, 2.05, 37.35], [0.19, 6.35, 36.14], [-0.11, 1.91, 36.14], [1.99, 3.99, 33.66], [-1.94, 4.29, 33.66], [0.03, 4.14, 32.52], [-2.06, 6.22, 32.44], [0.12, 2.19, 31.28], [-0.07, 6.09, 31.28]], "relaxed_positions_A": [[-0.0, 0.0, 7.57], [0.0, 5.95, 7.77], [0.0, 2.39, 7.78], [-2.08, 6.24, 9.33], [2.08, 6.24, 9.33], [-2.09, 4.16, 10.82], [2.09, 4.16, 10.82], [0.0, 0.0, 12.28], [0.0, 4.16, 12.28], [0.0, 6.24, 13.75], [0.0, 2.08, 13.75], [2.08, 2.08, 15.22], [-2.08, 2.08, 15.22], [-2.08, 4.16, 16.69], [2.08, 4.16, 16.69], [0.0, 0.0, 18.17], [0.0, 4.16, 18.17], [0.0, 6.24, 19.64], [0.0, 2.08, 19.64], [2.08, 2.08, 21.11], [-2.08, 2.08, 21.11], [-2.08, 4.16, 22.58], [2.08, 4.16, 22.58], [0.0, 0.0, 24.05], [0.0, 4.16, 24.05], [-0.01, 6.23, 25.52], [0.01, 2.09, 25.52], [-2.08, 6.24, 27.02], [2.08, 6.24, 26.99], [-2.39, 4.14, 28.56], [2.39, 4.18, 28.56], [0.0, 4.16, 28.84], [-2.22, 3.96, 48.44], [2.27, 4.29, 48.43], [0.03, 8.29, 47.21], [2.11, 6.2, 47.21], [0.18, 6.36, 45.99], [-0.12, 1.9, 46.0], [1.96, 4.0, 43.47], [-1.9, 4.28, 43.47], [0.03, 4.14, 42.25], [-2.05, 6.22, 42.26], [0.18, 2.2, 41.05], [-0.12, 6.08, 41.05], [-2.2, 4.0, 38.56], [2.26, 4.28, 38.56], [-4.13, 4.14, 37.34], [-2.05, 2.06, 37.35], [0.18, 6.36, 36.14], [-0.12, 1.92, 36.14], [1.98, 3.99, 33.67], [-1.94, 4.3, 33.67], [0.02, 4.15, 32.51], [-2.06, 6.23, 32.44], [0.11, 2.18, 31.3], [-0.07, 6.11, 31.3]], "largest_force_eV_per_A": 0.053}, "notes_on_the_results": {"warnings": ["InP's bare levels, and so the dipole, are those of its partly filled plane, and may be far from a real surface's. So may the line-up, where the crystals hardly bond."]}, "run_times": ["structure search with the learned potential PET-MAD and D3 (56 atoms): 152 s on 16 vCPUs (AMD EPYC).", "r²SCAN+rVV10 potentials and edges of a bulk crystal in our DFT code, 2 runs (2 to 6 atoms): 6 to 13 s each on 16 vCPUs (AMD EPYC, Intel Xeon).", "HSE06 band edges of a bulk crystal in our DFT code, 2 runs (2 to 6 atoms): 11 to 19 s each on 16 vCPUs (AMD EPYC, Intel Xeon).", "r²SCAN+rVV10 relaxation of a slab in our DFT code, 5 runs (24 to 56 atoms): 29 to 116 s each on 16 vCPUs (AMD EPYC).", "r²SCAN+rVV10 single point of a slab in our DFT code, 5 runs (24 to 56 atoms): 17 to 48 s each on 16 vCPUs (AMD EPYC)."]}